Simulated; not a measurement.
{"material": "P6₃/mmc Ti₂AlN(0001) on I-42m NiSi₃P₄(102)", "family": "metals on semiconductors and insulators", "design": {"substrate": "NiSi3P4", "film": "Ti2AlN", "fit": 1}, "method": "One abrupt interface between two stoichiometric slabs in vacuum, at 0 K, with the film strained to the substrate. Indices are on the axes of each space group's standard setting. Each crystal was relaxed beforehand in r²SCAN+rVV10 in VASP. The learned potential PET-MAD ranked its faces and endings, and with D3 chose the arrangement, and but for magnetic metals and some other magnets set the film's thinning and inner displacements and each slab's far face, which DFT holds as they are. r²SCAN+rVV10 in our DFT code (PAW, 480 eV, dipole correction) relaxed up to 6 Å on each side of the interface, and the same atoms of each slab alone, for up to three pairs of endings. The values are those of the pair with the highest work of separation less the cost of its two cuts, which is the potential's less what the bare slabs gain in DFT. Band edges are those of the unstrained bulk crystals in HSE06, plus any spin–orbit shift from r²SCAN in VASP, lined up by the atoms' potentials in each slab's middle, and followed to the interface along any field there.", "check_against_measurements": {"summary": "The barriers were compared with published measurements on 249 pairs, whatever face was measured and with a pair's two barriers related by its measured gap, and were 0.45 eV off for electrons and 0.53 for holes (root mean square), with the largest misses on wide gaps. Their differences between two substrates under one metal beat predicting none, though for electrons only narrowly without the gaps of over 5 eV, but those between two metals on one substrate didn't: they were 0.44 eV off against 0.38, though 70% of those measured at 0.2 eV or more had the right sign. The works were compared with those of 62 pairs, mostly from liquid drops on ceramics or glass and then raised by 28% (the median by which the solid metals' calculated surface energies exceed their liquids' measured surface tensions), and were 0.76 J/m² too high on average, most of all on nitrides, SiC and diamond, and their differences were worse than predicting none (1.04 against 0.54 J/m²). The dipole is unchecked. Where two metals' barriers were calculated to differ by 0.65 eV or more, the measured difference was typically a third of that, so a ranking of metals is the calculation's, and may not hold in real contacts. The 25 electron barriers that were calculated at 0.6 eV or less, with 1.5 eV or more for holes, were 0.5 eV too low on average. About a fifth of the library was added after this comparison: most of its magnets, ordered alloys and semimetals, every crystal of over 24 atoms, and those with Pr, Nd or a noble gas. Eleven electron barriers with those metals, seven of them Cr's, were then 0.77 eV off, or 0.43 without Cr on BN, which was 2.2 eV too low. Three more were stopped unfinished.", "properties": {"electron barrier": {"bar": "missed, with an error in a change of substrate of 0.63 eV, against a bar of 0.40 and 1.31 for predicting no change", "least_change_taken_as_resolved": "0.65 eV"}, "hole barrier": {"bar": "missed, with an error in a change of substrate of 0.80 eV, against a bar of 0.40 and 1.71 for predicting no change", "least_change_taken_as_resolved": "0.8 eV"}}, "failed": {"a barrier's change between two metals on one substrate": "an error of 0.44 eV, against a bar of 0.40 and 0.38 for predicting no change", "work of separation": "an error in a change of 1.04 J/m², against a bar of 0.45 and 0.54 for predicting no change"}}, "known_limit": "Against measurements of liquid metals on crystals with a gap, this method's works of separation did worse than predicting no change. They are those of ideal, clean faces, and can be many times the measured ones, above all on diamond, SiC and nitrides. Our DFT code often warns that a k-mesh, which is shifted off Γ, lacks the crystal's symmetry. For 107 bulk crystals with that warning, the HSE06 gaps were within 0.1 eV of VASP's. Its effect on the slabs is untested.", "warnings": ["Nothing tests how far the two crystals would react in time, or whether this interface could be grown. Other faces, endings or oxygen contents can give very different values."], "caution": "Some of these results are doubtful; see the notes after them.", "substrate": {"formula": "NiSi3P4", "space_group": "I-42m", "lattice_lengths_A": [5.155, 5.155, 10.338], "face": "(102)", "cells_in_the_ending": 1, "outer_planes_before_relaxing": "NiSi₃P₄, NiSi₃P₄ at 1.9 Å", "on_the_relaxed_bare_face": "each element's outermost atom lies at a depth of 0.0 Å for P, 1.3 Å for Si and 1.3 Å for Ni", "hse06_gap_eV": 0.91, "r2scan_rvv10_gap_without_spin_orbit_coupling_eV": 0.42, "spin_orbit_coupling_included": false, "bare_ionisation_energy_eV": 5.5, "bare_electron_affinity_eV": 4.59}, "film": {"formula": "Ti2AlN", "space_group": "P6_3/mmc", "lattice_lengths_A": [2.975, 2.975, 13.605], "face": "(0001)", "cells_in_the_ending": 1, "outer_planes_before_relaxing": "Ti, N at 1.2 Å, Ti at 2.3 Å", "on_the_relaxed_bare_face": "each element's outermost atom lies at a depth of 0.0 Å for Ti, 1.1 Å for N and 4.6 Å for Al", "note": "The lattice lengths are the unstrained crystal's, and the bare levels the strained film's.", "bare_work_function_eV": 4.87}, "fit": "10 cells of Ti₂AlN(0001) on 1 of NiSi₃P₄(102), with [1-100] along [010], in 75.3 Å² and 184 atoms; the film is strained by +0.0% and −1.8% in the plane and +0.6% along its normal", "values": {"electron_barrier_eV": 0.38, "hole_barrier_eV": 0.53, "work_of_separation_J_per_m2": 3.74, "shortest_distance_across_A": 2.37, "interface_dipole_eV": -0.1}, "standard_errors": {}, "definitions": {"electron_barrier_eV": "The substrate's conduction edge less the Fermi level.", "hole_barrier_eV": "The Fermi level less the substrate's valence edge.", "work_of_separation_J_per_m2": "The energy to part the interface into two relaxed slabs, with the film still strained.", "shortest_distance_across_A": "The shortest distance between an atom of the substrate and one of the film.", "interface_dipole_eV": "How far joining raises the film's levels against the substrate's, from where a common vacuum level puts them."}, "search": ["the learned potential PET-MAD, with D3's dispersion, relaxed 32 placings of 2 pairs of endings, and has a work of separation of 4.14 J/m² for this one", "NiSi₃P₄ ends, before relaxing and in one cell of its face, in NiSi₃P₄, NiSi₃P₄ at 1.9 Å", "Ti₂AlN ends, before relaxing and in one cell of its face, in Ti, N at 1.2 Å, Ti at 2.3 Å"], "other_endings": [], "bonding": "shortest distance across 2.37 Å (Ti–Ni, the film's atom first); contacts within 1.17 times their covalent radii and 0.7 Å of both atoms' shortest: Ti–Ni 2.7 per nm² at 2.37–2.92 Å, Ti–P 15.9 per nm² at 2.39–3.01 Å, Ti–Si 12.0 per nm² at 2.49–3.09 Å", "structure": {"cell_A": [[5.155, 0.0, 0.0], [0.0, 14.6, 0.0], [0.0, 0.0, 50.4]], "symbols": "P P Ni Si Si Si P P P P Ni Si Si Si P P P P Ni Si Si Si P P P P Ni Si Si Si P P P P Ni Si Si Si P P P P Ni Si Si Si P P P P Ni Si Si Si P P P P Ni Si Si Si P P P P Ni Si Si Si P P P P Ni Si Si Si P P P P Ni Si Si Si P P P P Ni Si Si Si P P P P Ni Si Si Si P P Al Ti N Ti Al Ti N Ti Al Ti N Ti Al Ti N Ti Al Ti N Ti Al Ti N Ti Al Ti N Ti Al Ti N Ti Al Ti N Ti Al Ti N Ti Al Ti N Ti Al Ti N Ti Al Ti N Ti Al Ti N Ti Al Ti N Ti Al Ti N Ti Al Ti N Ti Al Ti N Ti Al Ti N Ti Al Ti N Ti", "substrate_atoms": 104, "positions_from_the_learned_potential_A": [[1.27, 12.86, 7.95], [1.35, 5.44, 7.78], [0.56, 7.34, 8.5], [0.57, 0.31, 8.58], [0.4, 11.06, 9.05], [0.59, 3.49, 8.5], [1.14, 9.34, 7.87], [1.19, 1.85, 7.2], [3.93, 7.31, 9.65], [3.77, 0.26, 9.71], [2.15, 1.86, 9.5], [2.4, 9.0, 9.63], [2.52, 5.51, 9.62], [2.58, 12.91, 9.74], [3.75, 3.54, 9.69], [3.58, 10.94, 9.96], [1.27, 1.91, 11.52], [1.24, 9.18, 11.57], [0.06, 11.02, 11.42], [5.08, 3.7, 11.52], [5.07, 0.11, 11.56], [0.01, 7.29, 11.55], [1.22, 12.85, 11.58], [1.34, 5.46, 11.62], [3.91, 11.01, 13.3], [3.82, 3.77, 13.37], [2.58, 5.52, 13.38], [2.58, 12.82, 13.38], [2.58, 9.17, 13.38], [2.58, 1.87, 13.38], [3.82, 7.27, 13.4], [3.91, 0.03, 13.46], [1.33, 5.53, 15.13], [1.25, 12.89, 15.19], [0.0, 0.04, 15.21], [5.15, 7.34, 15.21], [5.15, 3.69, 15.21], [5.15, 10.99, 15.21], [1.25, 1.79, 15.22], [1.33, 9.15, 15.28], [3.91, 0.05, 16.95], [3.82, 7.41, 17.02], [2.58, 9.16, 17.03], [2.58, 1.86, 17.03], [2.58, 12.81, 17.03], [2.58, 5.51, 17.03], [3.82, 10.91, 17.05], [3.91, 3.67, 17.11], [1.33, 9.17, 18.78], [1.25, 1.93, 18.84], [0.0, 3.68, 18.86], [0.0, 10.98, 18.86], [0.0, 7.33, 18.86], [0.0, 0.03, 18.86], [1.25, 5.43, 18.87], [1.33, 12.79, 18.93], [3.91, 3.69, 20.6], [3.82, 11.05, 20.67], [2.58, 12.8, 20.68], [2.58, 5.5, 20.68], [2.58, 1.85, 20.68], [2.58, 9.15, 20.68], [3.82, 14.55, 20.7], [3.91, 7.31, 20.76], [1.33, 12.81, 22.43], [1.25, 5.57, 22.49], [0.0, 7.32, 22.5], [5.15, 0.02, 22.5], [5.15, 10.97, 22.5], [0.0, 3.67, 22.5], [1.25, 9.07, 22.52], [1.33, 1.83, 22.58], [3.91, 7.33, 24.25], [3.82, 0.09, 24.32], [2.58, 1.84, 24.33], [2.58, 9.14, 24.33], [2.58, 5.49, 24.33], [2.58, 12.79, 24.33], [3.82, 3.59, 24.34], [3.91, 10.95, 24.41], [1.24, 1.84, 26.0], [1.31, 9.21, 26.2], [0.06, 10.96, 26.09], [5.13, 3.66, 26.17], [5.12, 14.59, 26.13], [0.1, 7.29, 26.12], [1.24, 12.74, 26.16], [1.4, 5.45, 26.27], [3.94, 11.1, 27.8], [3.75, 3.68, 27.94], [2.66, 5.54, 28.02], [2.44, 12.8, 28.08], [2.84, 9.13, 27.92], [2.46, 1.84, 27.85], [4.06, 7.22, 28.0], [3.75, 0.02, 27.92], [1.78, 5.54, 29.99], [1.01, 13.13, 29.87], [4.87, 0.37, 29.7], [0.24, 7.41, 29.87], [4.54, 2.7, 29.81], [4.47, 11.41, 29.96], [1.49, 1.8, 29.91], [2.16, 8.93, 30.0], [4.15, 3.17, 43.2], [3.27, 4.64, 40.97], [2.41, 3.18, 39.79], [4.12, 3.18, 38.62], [3.26, 4.64, 36.41], [4.14, 3.16, 34.16], [2.45, 3.19, 32.97], [3.28, 4.7, 31.83], [4.15, 6.09, 43.2], [3.27, 7.56, 40.97], [2.41, 6.1, 39.79], [4.12, 6.1, 38.62], [3.26, 7.56, 36.41], [4.11, 6.09, 34.22], [2.4, 6.11, 33.08], [3.26, 7.54, 31.77], [1.57, 4.63, 43.2], [0.7, 6.1, 40.97], [4.99, 4.64, 39.79], [1.55, 4.64, 38.62], [0.68, 6.1, 36.41], [1.56, 4.62, 34.2], [4.98, 4.64, 33.04], [0.66, 6.13, 32.0], [4.15, 9.01, 43.2], [3.27, 10.48, 40.97], [2.41, 9.02, 39.79], [4.12, 9.02, 38.62], [3.26, 10.48, 36.41], [4.09, 9.02, 34.22], [2.37, 8.99, 33.07], [3.24, 10.41, 31.87], [1.57, 7.55, 43.2], [0.7, 9.02, 40.97], [4.99, 7.56, 39.79], [1.55, 7.56, 38.62], [0.68, 9.02, 36.41], [1.55, 7.56, 34.23], [4.95, 7.58, 33.11], [0.62, 9.04, 31.87], [4.15, 11.93, 43.2], [3.27, 13.4, 40.97], [2.41, 11.94, 39.79], [4.12, 11.94, 38.62], [3.26, 13.4, 36.41], [4.11, 11.96, 34.19], [2.43, 11.93, 33.01], [3.27, 13.33, 31.71], [1.57, 10.47, 43.2], [0.7, 11.94, 40.97], [4.99, 10.48, 39.79], [1.55, 10.48, 38.62], [0.68, 11.94, 36.41], [1.54, 10.48, 34.21], [4.94, 10.47, 33.1], [0.69, 11.9, 31.97], [4.15, 0.25, 43.2], [3.27, 1.72, 40.97], [2.41, 0.26, 39.79], [4.12, 0.26, 38.62], [3.26, 1.72, 36.41], [4.14, 0.26, 34.13], [2.45, 0.25, 32.96], [3.27, 1.73, 31.77], [1.57, 13.39, 43.2], [0.7, 0.26, 40.97], [4.99, 13.4, 39.79], [1.55, 13.4, 38.62], [0.68, 0.26, 36.41], [1.57, 13.41, 34.17], [4.98, 13.39, 32.99], [0.75, 0.25, 31.84], [1.57, 1.71, 43.2], [0.7, 3.18, 40.97], [4.99, 1.72, 39.79], [1.55, 1.72, 38.62], [0.68, 3.18, 36.41], [1.57, 1.72, 34.15], [5.02, 1.73, 32.96], [0.75, 3.27, 31.81]], "relaxed_positions_A": [[1.27, 12.86, 7.95], [1.35, 5.44, 7.78], [0.56, 7.34, 8.5], [0.57, 0.31, 8.58], [0.4, 11.06, 9.05], [0.59, 3.49, 8.5], [1.14, 9.34, 7.87], [1.19, 1.85, 7.2], [3.93, 7.31, 9.65], [3.77, 0.26, 9.71], [2.15, 1.86, 9.5], [2.4, 9.0, 9.63], [2.52, 5.51, 9.62], [2.58, 12.91, 9.74], [3.75, 3.54, 9.69], [3.58, 10.94, 9.96], [1.27, 1.91, 11.52], [1.24, 9.18, 11.57], [0.06, 11.02, 11.42], [5.08, 3.7, 11.52], [5.07, 0.11, 11.56], [0.01, 7.29, 11.55], [1.22, 12.85, 11.58], [1.34, 5.46, 11.62], [3.91, 11.01, 13.3], [3.82, 3.77, 13.37], [2.58, 5.52, 13.38], [2.58, 12.82, 13.38], [2.58, 9.17, 13.38], [2.58, 1.87, 13.38], [3.82, 7.27, 13.4], [3.91, 0.03, 13.46], [1.33, 5.53, 15.13], [1.25, 12.89, 15.19], [0.0, 0.04, 15.21], [5.15, 7.34, 15.21], [5.15, 3.69, 15.21], [5.15, 10.99, 15.21], [1.25, 1.79, 15.22], [1.33, 9.15, 15.28], [3.91, 0.05, 16.95], [3.82, 7.41, 17.02], [2.58, 9.16, 17.03], [2.58, 1.86, 17.03], [2.58, 12.81, 17.03], [2.58, 5.51, 17.03], [3.82, 10.91, 17.05], [3.91, 3.67, 17.11], [1.33, 9.17, 18.78], [1.25, 1.93, 18.84], [0.0, 3.68, 18.86], [0.0, 10.98, 18.86], [0.0, 7.33, 18.86], [0.0, 0.03, 18.86], [1.25, 5.43, 18.87], [1.33, 12.79, 18.93], [3.91, 3.69, 20.6], [3.82, 11.05, 20.67], [2.58, 12.8, 20.68], [2.58, 5.5, 20.68], [2.58, 1.85, 20.68], [2.58, 9.15, 20.68], [3.82, 14.55, 20.7], [3.91, 7.31, 20.76], [1.33, 12.81, 22.43], [1.25, 5.57, 22.49], [0.0, 7.32, 22.5], [5.15, 0.02, 22.5], [5.15, 10.97, 22.5], [0.0, 3.67, 22.5], [1.25, 9.07, 22.52], [1.33, 1.83, 22.58], [3.91, 7.33, 24.25], [3.82, 0.09, 24.32], [2.58, 1.84, 24.33], [2.58, 9.14, 24.33], [2.58, 5.49, 24.33], [2.58, 12.79, 24.33], [3.82, 3.59, 24.34], [3.91, 10.95, 24.41], [1.25, 1.84, 26.01], [1.3, 9.23, 26.2], [0.03, 10.98, 26.12], [5.13, 3.68, 26.18], [5.11, 14.6, 26.13], [0.09, 7.3, 26.13], [1.23, 12.75, 26.16], [1.41, 5.46, 26.29], [3.91, 11.11, 27.84], [3.76, 3.69, 27.97], [2.67, 5.55, 28.04], [2.42, 12.82, 28.07], [2.83, 9.12, 27.94], [2.46, 1.85, 27.87], [4.09, 7.22, 28.03], [3.78, 0.03, 27.96], [1.81, 5.56, 30.03], [1.01, 13.13, 29.9], [4.86, 0.39, 29.77], [0.34, 7.4, 29.9], [4.54, 2.7, 29.85], [4.42, 11.45, 30.0], [1.52, 1.77, 29.96], [2.17, 9.0, 30.06], [4.14, 3.14, 43.31], [3.26, 4.6, 41.07], [2.4, 3.14, 39.9], [4.11, 3.14, 38.72], [3.24, 4.6, 36.51], [4.13, 3.13, 34.24], [2.44, 3.15, 33.05], [3.27, 4.65, 31.89], [4.14, 6.06, 43.31], [3.26, 7.52, 41.07], [2.4, 6.06, 39.9], [4.11, 6.06, 38.72], [3.24, 7.52, 36.51], [4.1, 6.05, 34.29], [2.38, 6.06, 33.14], [3.22, 7.5, 31.86], [1.56, 4.6, 43.31], [0.68, 6.06, 41.07], [4.97, 4.6, 39.9], [1.53, 4.6, 38.72], [0.67, 6.06, 36.51], [1.55, 4.59, 34.28], [4.98, 4.6, 33.1], [0.65, 6.1, 32.04], [4.14, 8.98, 43.31], [3.26, 10.44, 41.07], [2.4, 8.98, 39.9], [4.11, 8.98, 38.72], [3.24, 10.44, 36.51], [4.09, 8.98, 34.29], [2.36, 8.95, 33.13], [3.24, 10.39, 31.92], [1.56, 7.52, 43.31], [0.68, 8.98, 41.07], [4.97, 7.52, 39.9], [1.53, 7.52, 38.72], [0.67, 8.98, 36.51], [1.54, 7.52, 34.31], [4.94, 7.54, 33.17], [0.62, 8.97, 31.95], [4.14, 11.9, 43.31], [3.26, 13.36, 41.07], [2.4, 11.9, 39.9], [4.11, 11.9, 38.72], [3.24, 13.36, 36.51], [4.1, 11.92, 34.27], [2.42, 11.9, 33.07], [3.27, 13.31, 31.8], [1.56, 10.44, 43.31], [0.68, 11.9, 41.07], [4.97, 10.44, 39.9], [1.53, 10.44, 38.72], [0.67, 11.9, 36.51], [1.54, 10.45, 34.29], [4.95, 10.43, 33.15], [0.68, 11.86, 32.01], [4.14, 0.22, 43.31], [3.26, 1.68, 41.07], [2.4, 0.22, 39.9], [4.11, 0.22, 38.72], [3.24, 1.68, 36.51], [4.14, 0.22, 34.21], [2.44, 0.21, 33.04], [3.27, 1.67, 31.85], [1.56, 13.36, 43.31], [0.68, 0.22, 41.07], [4.97, 13.36, 39.9], [1.53, 13.36, 38.72], [0.67, 0.22, 36.51], [1.57, 13.37, 34.25], [4.99, 13.35, 33.06], [0.74, 0.22, 31.9], [1.56, 1.68, 43.31], [0.68, 3.14, 41.07], [4.97, 1.68, 39.9], [1.53, 1.68, 38.72], [0.67, 3.14, 36.51], [1.57, 1.69, 34.24], [5.02, 1.69, 33.05], [0.73, 3.21, 31.9]], "largest_force_eV_per_A": 0.046}, "notes_on_the_results": {"warnings": ["Alone, the slab of NiSi₃P₄ has states deep in its gap, as a face that isn't fully reconstructed does. Its bare levels, the dipole and the work may therefore be far from a real surface's, and so may the line-up where the crystals hardly bond."]}, "run_times": ["structure search with the learned potential PET-MAD and D3 (184 atoms): 649 s on 16 vCPUs (AMD EPYC).", "r²SCAN+rVV10 potentials and edges of a bulk crystal in our DFT code (8 atoms): 7 s on 16 vCPUs (Intel Xeon).", "HSE06 band edges of a bulk crystal in our DFT code (8 atoms): 8 s on 16 vCPUs (AMD EPYC).", "r²SCAN+rVV10 relaxation of a slab in our DFT code, 3 runs (80 to 184 atoms): 48 to 729 s each on 16 vCPUs (AMD EPYC, Intel Xeon).", "r²SCAN+rVV10 single point of a slab in our DFT code, 3 runs (80 to 184 atoms): 29 to 321 s each on 16 vCPUs (AMD EPYC, Intel Xeon)."]}